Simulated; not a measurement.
{"series": "A film of a wurtzite-type crystal (0001), 8 cation planes thick, at the polar bulk's lattice, between Al(111) electrodes, polarised upwards, with one N vacancy in the layer of cation plane 3", "what_changes": "the film", "about": "These values are gathered from the members' own records, and the series may have further members that aren't given here. A pair of members is compared in the methods that have both. The methods disagree on it if two put it in opposite orders, each by more than any stated margin, and it's otherwise too close to tell if one is within that margin. Signs are counted likewise. A percentage is null where the mean size is within the margin. Agreement between methods doesn't show that they're right.", "quantities": [{"quantity": "the energy to make the defect, in eV, against half of N₂", "methods_and_checks": ["Each is a shorted, periodic stack at 0 K, relaxed in r²SCAN+rVV10 in VASP from one domain, with interfaces that the learned potential PET-MAD proposed. The other methods are single points on that structure. The electrodes are strained onto the film, by amounts and in cells that can differ between members. An alloy is one ordered arrangement. A stack with an electrode of pure Fe, Co or Ni has collinear spin, and any other has no spin, even if it's magnetic. A defect can trade electrons with the electrodes, and a charged one is then a sheet of charge, which can cost more than a dilute one would. These energies have no measured values to be checked against. Faces of nearly the same energy can have very different barriers, and the search can miss a lower one. Between HfO₂, Hf₀.₅Zr₀.₅O₂ and ZrO₂ on one electrode, beyond the usual shift between those films, 30% of the barriers differed by over 0.25 eV (14% of their mean), and the worst by 2.5 eV, which can reverse the change on switching. So such a difference may come from the face that was found, and not from the film or electrode."], "members": [{"member": "AlN", "note": "There is one in 58 Å², and the emptied site is 4.4 Å above the bottom cation plane. Its cell has 58 Å², with an electrode strained by up to 3%. It has doubts on a distorted electrode.", "r²SCAN+rVV10": 5.8, "PBEsol": 5.13, "LDA": 5.63, "RPBE": 4.6}, {"member": "Al₀.₆₇Sc₀.₃₃N", "note": "There is one in 55 Å², and the emptied site is 4.6 Å above the bottom cation plane. Its cell has 55 Å², with an electrode strained by up to 1%. It has doubts on a distorted electrode.", "r²SCAN+rVV10": 4.86, "PBEsol": 4.31, "LDA": 4.79, "RPBE": 3.69}], "agreement": {"margin": 0.05, "all methods": {"on_each_member's_sign": {"agree": 2, "disagree": 0}, "on_each_pair's_order": {"agree": 1, "disagree": 0}}, "PBEsol against r²SCAN+rVV10": {"on_each_member's_sign": {"agree": 2, "disagree": 0}, "on_each_pair's_order": {"agree": 1, "disagree": 0}, "mean_difference": -0.61, "mean_absolute_difference_as_percent_of_the_mean_size": 11.4, "mean_absolute_difference_in_changes_between_members_as_percent_of_their_mean_size": 12.8}, "LDA against r²SCAN+rVV10": {"on_each_member's_sign": {"agree": 2, "disagree": 0}, "on_each_pair's_order": {"agree": 1, "disagree": 0}, "mean_difference": -0.12, "mean_absolute_difference_as_percent_of_the_mean_size": 2.3, "mean_absolute_difference_in_changes_between_members_as_percent_of_their_mean_size": 10.6}, "RPBE against r²SCAN+rVV10": {"on_each_member's_sign": {"agree": 2, "disagree": 0}, "on_each_pair's_order": {"agree": 1, "disagree": 0}, "mean_difference": -1.19, "mean_absolute_difference_as_percent_of_the_mean_size": 22.2, "mean_absolute_difference_in_changes_between_members_as_percent_of_their_mean_size": 3.2}}}]}